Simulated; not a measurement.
{"subject": "Segregation of H to the (11-22)[1-100] symmetric tilt boundary of Ru (hcp)", "series": ["Guests at the (11-22)[1-100] symmetric tilt boundary of Ru (hcp), in which the guest changes", "H at the grain boundaries of Ru (hcp), in which the boundary changes", "H at the (11-22)[1-100] symmetric tilt boundary of hcp metals, in which the host changes"], "method": "Plane-wave PAW r²SCAN, at a cutoff of 510 eV, with no spin–orbit coupling, zero-point energy or entropy. The periodic cell has 176 sites and one guest for every 0.95 nm² of the boundary, 10.1 Å from its images. Its size is fixed, and its second boundary, whose atoms are held, is 12.7 Å away. The learned potential PET-MAD proposed forms at the boundary from 46 starts. r²SCAN relaxed 7 of those forms, mostly the likeliest to be lowest. The perfect crystal, in a cell of 96 sites, was searched likewise. The starts had the guest both on sites and in holes, and an atom that it replaces goes to the perfect crystal. A guest beside a vacancy wasn't tried, and a large one may lie lower there. Relaxations ran to 0.015 eV/Å, looser than the program's default, on 4 k-points with a Gaussian smearing of 0.25 eV. Each energy is a single point on 25 k-points, at a smearing of 0.15 eV, with a search for lower electronic states, extrapolated to no smearing. In those the program solves a few k-points and interpolates to the rest, which isn't its default, and the search's trials take a coarser mesh. The other cells' meshes are about as dense. The other methods are such single points on r²SCAN's lowest structures, scaled to their own volume of Ru: PBEsol (480 eV, lengths × 0.9954) and RPBE (480 eV, lengths × 1.0116). Neighbours are an element's atoms up to 1.25 times as far as its nearest. A segregation energy is a form's energy less that of the guest's lowest form in the perfect crystal, so a negative one means that the boundary binds it. Whether the guest would dissolve or precipitate isn't tested.", "known_errors": "In our tests on 14 cases in metals, twice the area moved the lowest segregation energy by 0.04 eV on average (6% of the mean size, and at most 0.20 eV), and the change in the work of separation by 0.05 eV on average (5% of the mean size, and at most 0.39 eV). Harder searches on other potentials found a form over 0.05 eV lower, in the bulk or at the boundary, in none of 40 random cases, and on the faces in 1 of 40.", "lab_check": "This sort missed its lab check, of segregation energies in metals. Differences between guests' enthalpies in one metal were off by 0.43 eV, or 139% of their measured size. The median of three of our higher-energy boundaries stood for a polycrystal. Ours is the lowest site's energy at 0 K, while a measurement is made hot, and averages over many sites.", "clean_boundary": {"method": "r²SCAN", "crystal": "hcp", "disorientation_deg": 64.8, "energy_J_m2": 0.768, "excess_volume_A": 0.13, "work_of_separation_J_m2": 6.07, "roomiest_hole_radius_A": 2.03, "roomiest_hole_radius_in_the_bulk_A": 1.89, "repeat_in_coincidence_cells": 1, "found_by": "A search of 2,347 trials on interatomic potentials, ranked by the learned PET-MAD, varied the grains' slide, the boundary's number of atoms and its repeat, at the crystal's composition. r²SCAN relaxed the lowest candidates, and this is the lowest of those that ended soundly, or the simplest that ties with it."}, "in_the_perfect_crystal": [{"form": "interstitial", "r²SCAN": {"nearest_site_of_the_clean_cell_A": 1.89, "guest_to_neighbours_A": {"Ru": [1.93, 1.93, 1.93, 1.93, 1.93, 1.93]}, "guest_Voronoi_volume_A3": 7.2, "largest_move_of_the_host_A": 0.04, "guest_Bader_charge_e": -0.23}}, {"form": "interstitial", "r²SCAN": {"nearest_site_of_the_clean_cell_A": 1.63, "guest_to_neighbours_A": {"Ru": [1.73, 1.73, 1.74, 1.74]}, "guest_Voronoi_volume_A3": 8.0, "largest_move_of_the_host_A": 0.1, "guest_Bader_charge_e": -0.28, "above_the_lowest_eV": 0.48}}], "at_the_boundary": [{"form": "interstitial, 0.5 Å from the plane", "such_places_per_nm2": 16.92, "r²SCAN": {"nearest_site_of_the_clean_cell_A": 1.86, "guest_to_neighbours_A": {"Ru": [1.89, 1.92, 1.98, 1.98, 1.99]}, "guest_Voronoi_volume_A3": 8.2, "largest_move_of_the_host_A": 0.04, "guest_Bader_charge_e": -0.19, "segregation_energy_eV": -0.1}}, {"form": "interstitial, on the plane", "such_places_per_nm2": 8.46, "r²SCAN": {"nearest_site_of_the_clean_cell_A": 1.81, "guest_to_neighbours_A": {"Ru": [1.87, 1.87, 1.88, 1.88, 1.92]}, "guest_Voronoi_volume_A3": 8.1, "largest_move_of_the_host_A": 0.05, "guest_Bader_charge_e": -0.22, "segregation_energy_eV": -0.03}}, {"form": "interstitial, 1.7 Å from the plane", "such_places_per_nm2": 16.92, "r²SCAN": {"nearest_site_of_the_clean_cell_A": 1.85, "guest_to_neighbours_A": {"Ru": [1.9, 1.9, 1.92, 1.94, 1.94, 2.03]}, "guest_Voronoi_volume_A3": 7.3, "largest_move_of_the_host_A": 0.06, "guest_Bader_charge_e": -0.23, "segregation_energy_eV": -0.02}}, {"form": "interstitial, 4.0 Å from the plane", "such_places_per_nm2": 16.92, "r²SCAN": {"nearest_site_of_the_clean_cell_A": 1.88, "guest_to_neighbours_A": {"Ru": [1.92, 1.93, 1.93, 1.93, 1.94, 1.95]}, "guest_Voronoi_volume_A3": 7.2, "largest_move_of_the_host_A": 0.05, "guest_Bader_charge_e": -0.23, "segregation_energy_eV": 0.02}}, {"form": "interstitial, 2.9 Å from the plane", "such_places_per_nm2": 16.92, "r²SCAN": {"nearest_site_of_the_clean_cell_A": 1.86, "guest_to_neighbours_A": {"Ru": [1.91, 1.92, 1.93, 1.94, 1.94, 1.95]}, "guest_Voronoi_volume_A3": 7.2, "largest_move_of_the_host_A": 0.05, "guest_Bader_charge_e": -0.23, "segregation_energy_eV": 0.04}}, {"form": "in place of Ru, 0.5 Å from the plane", "such_places_per_nm2": 16.92, "r²SCAN": {"site_without_the_guest": {"neighbours": "11 Ru at a mean 2.66 Å", "Voronoi_volume_A3": 13.8}, "guest_off_that_site_A": 1.12, "guest_to_neighbours_A": {"Ru": [1.82, 1.89, 1.9]}, "guest_Voronoi_volume_A3": 12.2, "largest_move_of_the_host_A": 0.1, "guest_Bader_charge_e": -0.2, "segregation_energy_eV": 1.86}}], "lowest_form": {"segregation_energy_eV": {"r²SCAN": -0.1, "PBEsol": -0.13, "RPBE": -0.1}, "agreement": "The methods agree on the sign. In r²SCAN, PBEsol and RPBE the boundary binds the guest. They span 0.03 eV, or 23% of the largest."}, "cohesion": {"method": "The cell is parted at the weakest cut that was found for the clean boundary (others may be as weak) by 13 Å of vacuum, with a dipole correction, and relaxed. The change in the work of separation is the guest's energy on the faces less that in its lowest form at the boundary (Rice and Wang's measure), so a positive one strengthens it and a negative one embrittles it. This is ideal brittle parting, with no plasticity, and it matters only as far as the guest gathers there. r²SCAN relaxed 3 of the potential's forms on the faces.", "lab_check": "This sort passed its lab check, of the sign of a guest's effect on cohesion in metals. Most of those measurements are loose, and the size of the change is unchecked.", "doubts": ["Some of these results are doubtful; see the notes after them."], "with_the_guest_in_its_lowest_form_on_or_just_under_either_face": {"form": "added, 1.2 Å beyond the outermost plane of a face", "r²SCAN": {"guest_to_neighbours_A": {"Ru": [1.79, 1.8]}, "largest_move_of_the_host_A": 0.04, "guest_Bader_charge_e": -0.3, "change_in_work_function_eV": 0.1, "segregation_energy_eV": -1.01}, "change_in_work_of_separation_eV_per_guest": {"r²SCAN": -0.91, "PBEsol": -0.78, "RPBE": -0.84}, "at_this_coverage": {"r²SCAN": {"J_m2": -0.15, "percent_of_the_clean_work": -2.5}}, "agreement": "The methods agree on the sign. In r²SCAN, PBEsol and RPBE it lowers the work of separation of the boundary. They span 0.13 eV, or 14% of the largest."}, "with_the_guest_left_where_that_cut_finds_it": "the same form", "notes_on_the_results": {"doubts": ["In r²SCAN, on the faces, the cell without the guest is magnetic, which may be an artefact."]}}, "structure": {"about": "The lowest form at the boundary, relaxed in r²SCAN, in Å, from the guest outwards. The boundary is normal to z.", "cell": [[9.367, 5.048, 0.0], [0.0, 10.095, 0.0], [0.0, 0.0, 25.381]], "atoms": "H 0.00 0.00 0.00; Ru 0.76 1.64 0.56; Ru 1.58 -0.93 0.55; Ru 0.76 0.18 -1.82; Ru -1.62 0.89 -0.72; Ru -0.80 -1.67 -0.72; Ru -0.78 -1.65 1.80; Ru -1.60 0.89 1.80; Ru 0.75 0.17 2.87; Ru -3.12 -0.92 0.54; Ru 3.10 0.88 -0.71; Ru 1.56 -2.36 -1.79; Ru -1.59 -0.55 -2.97; Ru 0.75 -3.44 0.54; Ru -0.79 3.41 -0.71; Ru 1.57 2.70 -1.79; Ru -0.80 1.98 -2.98; Ru 3.09 0.89 1.79; Ru -0.79 3.41 1.79; Ru 1.57 -2.35 2.87; Ru 1.57 2.70 2.87; Ru -3.93 1.61 0.54; Ru 3.90 -1.64 -0.71; Ru -3.12 -2.35 -1.79; Ru 3.10 -0.55 -2.97; Ru -3.94 0.17 -1.79; Ru 0.76 -1.27 -4.09; Ru -0.80 -3.08 -2.97; Ru -1.58 -0.55 4.05; Ru 1.57 4.14 0.54; Ru -3.13 2.70 -1.79; Ru -1.60 -4.17 -0.71; Ru 1.54 1.25 -4.09; Ru -0.79 1.98 4.05; Ru 3.90 -1.64 1.79; Ru -1.59 -4.17 1.79; Ru -3.12 -2.35 2.86; Ru -3.94 0.17 2.86; Ru -3.12 2.70 2.87; Ru 3.10 -0.55 4.04; Ru -0.80 -3.07 4.04; Ru 3.90 3.41 -0.71; Ru -3.94 -3.43 0.54; Ru 3.89 1.97 -2.97; Ru -3.14 1.25 -4.09; Ru -0.80 0.51 -5.25; Ru 0.76 -1.27 5.16; Ru 3.90 3.41 1.79; Ru 1.54 1.25 5.16; Ru 0.75 5.22 -1.79; Ru 0.76 3.78 -4.09; Ru 1.54 -3.80 -4.09; Ru -3.92 -1.27 -4.09; Ru -1.58 -2.01 -5.25; Ru 3.89 1.98 4.05; Ru 0.75 5.22 2.86; Ru -3.14 1.25 5.16; Ru 3.10 4.50 -2.97; Ru -1.58 3.04 -5.25; Ru -0.80 0.52 6.32; Ru -3.14 -3.80 -4.09; Ru 3.10 -2.01 -5.25; Ru 0.76 3.78 5.16; Ru -3.94 -4.88 -1.79; Ru -1.58 -5.60 -2.97; Ru 3.88 0.51 -5.25; Ru 1.54 -0.20 -6.37; Ru 1.54 -3.79 5.16; Ru -3.92 -1.27 5.16; Ru 3.09 5.93 -0.71; Ru -3.12 -5.96 0.54; Ru 3.10 4.50 4.05; Ru 3.10 3.04 -5.25; Ru -1.58 -2.01 6.32; Ru 0.76 2.33 -6.37; Ru -3.94 -4.88 2.86; Ru 3.09 5.93 1.79; Ru 0.76 -2.72 -6.37; Ru -0.80 -4.53 -5.25; Ru -1.58 -5.60 4.05; Ru -3.14 -0.20 -6.37; Ru -3.14 -3.79 5.16; Ru -1.58 3.04 6.32; Ru 3.10 -2.01 6.32; Ru 3.89 0.52 6.32; Ru 1.54 -0.20 7.44; Ru -0.80 -0.93 -7.53; Ru 3.10 3.04 6.32; Ru -0.80 -4.53 6.33; Ru -3.92 2.33 -6.37; Ru 0.76 2.33 7.44; Ru -1.58 1.59 -7.53; Ru -3.92 -2.72 -6.37; Ru 0.76 -2.72 7.45; Ru -3.14 -0.20 7.45; Ru 1.54 4.85 -6.37; Ru 3.10 1.59 -7.53; Ru -1.58 -3.46 -7.53; Ru -3.92 -6.32 -4.09; Ru 3.88 -0.93 -7.53; Ru 3.89 7.02 -2.97; Ru 3.88 5.56 -5.25; Ru -0.80 4.11 -7.53; Ru -0.80 -0.93 8.61; Ru 0.76 0.87 -8.65; Ru -3.92 2.33 7.44; Ru -3.14 -5.24 -6.37; Ru -3.92 -2.72 7.44; Ru -1.58 1.59 8.61; Ru 1.54 -1.65 -8.65; Ru 3.89 7.02 4.05; Ru 1.54 4.85 7.45; Ru -3.92 -6.32 5.16; Ru 3.89 5.56 6.32; Ru 3.10 1.59 8.60; Ru -3.14 -1.65 -8.65; Ru -1.58 -3.46 8.61; Ru 3.88 4.11 -7.53; Ru 1.54 3.39 -8.65; Ru 3.88 -0.93 8.61; Ru -3.93 0.87 -8.65; Ru -0.80 4.11 8.61; Ru -3.14 -5.24 7.45; Ru 0.76 -4.18 -8.65; Ru 0.76 0.87 9.72; Ru -1.60 0.15 -9.83; Ru 1.55 -1.65 9.72; Ru -0.78 -2.38 -9.83; Ru -0.78 2.67 -9.83; Ru 3.88 4.11 8.61; Ru 3.08 0.15 -9.83; Ru -3.14 -1.65 9.72; Ru -3.93 -4.18 -8.65; Ru 1.55 3.40 9.72; Ru 3.10 6.64 -7.53; Ru -3.93 0.87 9.72; Ru 0.76 -4.18 9.72; Ru 3.90 -2.38 -9.83; Ru 3.90 2.67 -9.83; Ru 0.75 -0.56 -10.91; Ru -1.60 0.15 10.90; Ru -1.60 -4.90 -9.83; Ru -0.78 -2.37 10.90; Ru 1.55 1.96 -10.91; Ru -0.78 2.67 10.90; Ru -3.93 -4.18 9.72; Ru 3.10 6.64 8.61; Ru 3.08 0.15 10.90; Ru -3.14 -6.70 -8.65; Ru 1.55 -3.09 -10.91; Ru -3.13 1.96 -10.91; Ru 3.08 5.19 -9.83; Ru -3.94 -0.56 -10.91; Ru -3.13 -3.09 -10.91; Ru 0.75 4.49 -10.91; Ru 3.90 -2.37 10.90; Ru 3.90 2.67 10.90; Ru 0.75 -0.56 11.98; Ru -1.60 -4.90 10.90; Ru -3.14 -6.70 9.72; Ru 1.55 1.96 11.98; Ru -0.78 1.23 -12.15; Ru -1.60 -1.29 -12.15; Ru 3.08 5.20 10.90; Ru 1.55 -3.09 11.98; Ru -3.13 1.96 11.98; Ru 3.08 -1.29 -12.15; Ru -3.94 -0.56 11.98; Ru -3.13 -3.09 11.98; Ru -0.78 -3.82 -12.15; Ru 0.75 4.49 11.98; Ru -1.60 3.75 -12.15; Ru 3.90 1.23 -12.15; Ru -3.94 -5.61 -10.91; Ru 3.08 3.75 -12.15; Ru -3.94 -5.61 11.98; Ru 3.90 6.28 -12.15"}, "run_times": ["relaxations with the learned potential PET-MAD, which propose the guest's sites, 3 runs (96 to 176 atoms): 67 to 268 s each on 16 vCPUs (AMD EPYC).", "r²SCAN relaxation, 4 runs (96 to 97 atoms): 80 to 217 s each on 8 vCPUs (AMD EPYC).", "r²SCAN single point, with a search for lower electronic states, in the DFT code, 3 runs (96 to 97 atoms): 664 to 956 s each on 8 vCPUs (AMD EPYC).", "PBEsol stresses of the perfect crystal, for its lattice, in the DFT code (2 atoms): 13 s on 16 vCPUs (AMD EPYC).", "PBEsol single point, with a search for lower electronic states, in the DFT code, 2 runs (96 to 97 atoms): 562 to 578 s each on 8 vCPUs (AMD EPYC).", "RPBE stresses of the perfect crystal, for its lattice, in the DFT code (2 atoms): 13 s on 16 vCPUs (AMD EPYC).", "RPBE single point, with a search for lower electronic states, in the DFT code, 2 runs (96 to 97 atoms): 537 to 588 s each on 8 vCPUs (AMD EPYC, Intel Xeon).", "r²SCAN relaxation, 6 runs (176 to 177 atoms): 15 to 305 s each on one H200.", "r²SCAN relaxation, 8 runs (176 to 177 atoms): 209 to 601 s each on 16 vCPUs (AMD EPYC, Intel Xeon).", "r²SCAN single point, with a search for lower electronic states, in the DFT code, 3 runs (176 to 177 atoms): 69 to 282 s each on one H200.", "r²SCAN single point, with a search for lower electronic states, in the DFT code, 6 runs (176 to 177 atoms): 1,587 to 2,393 s each on 16 vCPUs (AMD EPYC, Intel Xeon).", "PBEsol single point, with a search for lower electronic states, in the DFT code, 4 runs (176 to 177 atoms): 30 to 53 s each on one H200.", "RPBE single point, with a search for lower electronic states, in the DFT code, 4 runs (176 to 177 atoms): 37 to 55 s each on one H200."]}